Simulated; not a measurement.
{"property": "binding of a point defect to a dislocation", "host": "Ru", "host_structure": "hcp", "dislocation": "basal ⟨a⟩ edge dislocation", "burgers_vector": "1/3⟨11-20⟩, 2.69 Å long", "line": "⟨1-100⟩", "glide_plane": "(0001)", "defect": "Cr in place of Ru", "series": ["Substitutes for Ru, and its vacancy, at the basal ⟨a⟩ edge dislocation in Ru, by defect", "Cr in place of Ru at the dislocations of Ru, by dislocation", "Substitutional Cr at the basal ⟨a⟩ edge dislocation in hcp elements, by host"], "definition": "The defect's energy in the perfect crystal less that at its best place found at the core, each over the same cell without it, so that a positive value means attraction. The defect is defined by the atoms added and removed, and may take any shape.", "cell": "A periodic cell of 744 atoms, 9.3 Å long along the line, has two straight dislocations of opposite sign. Each lies 23 Å from the nearest other, and the cell was strained to cancel its mean normal stresses across the line, which leaves shear stresses of up to 1.7 GPa. Like dislocations repeat every 42 Å on a glide plane, which makes a split or spread core narrower than a lone one. One dislocation takes the defect.", "method": "Plane-wave PAW DFT in our DFT code, at 0 K, with no vibrations or spin–orbit coupling. Every run has a cutoff of 330 eV (the middle of its fade, and below the program's default for many elements), with our DFT code's larger frozen core for Ru, and Gaussian smearing of 0.25 eV. PBEsol relaxed the structures, at its own lattice. The values in r²SCAN and RPBE are single points on those, scaled to each one's own volume. Each supercell's energy follows our DFT code's search for lower electronic states, magnetic ones included. The reference is a perfect supercell of 256 atoms with the same length along the line. Forces are under 0.02 eV/Å, with the atoms over 11 Å across the line from the defect held, on a 1×1×2 k-mesh that is shifted by a quarter step. Half-shifted meshes of 2×2×6 and 3×3×7 in the two cells, run from the same moments with no new search, change PBEsol's binding by +0.00 eV, which is added to each method's value. They also decide between places within 0.08 eV.", "search": "At the core the learned potential PET-OMat made 47 relaxations, from unlike sites and from random leaps. DFT relaxed 5 structures: the lowest of those and some sites picked for their strain or bonding. The perfect crystal was searched likewise, with 1 in DFT.", "known_errors": "This kind of calculation narrowly missed its check against measurements. r²SCAN gave 9 of 13 bindings within a factor of 1.5 (median error 18%), while H in Al, N in Fe, O in Ta and Ag in Al were 36 to 70% too weak. Differences between like cases had 13 of 16 signs right, but a median error of 53%, where 50% was allowed. That covers only the hosts Al, Fe, Ni, Cu, Ag, Ta and W. In a test with embedded-atom potentials, this cell bound a vacancy 35% more strongly in Mg and 9% more strongly in Zr than a cell over twice as wide. In 5 DFT repeats, a line at least half as long again changed the binding by 0.015 eV (3%) on average. In 11 random cases, a search twice as wide and from another seed changed none by over 0.03 eV (3%). On nine bindings in Al, Cu, Mo and W, eight of them in smaller cells, r²SCAN in VASP differed by 0.012 eV (2%) on average, and by at most 0.035 eV (9%). On 27 in Al, Nb and Ta it differed by 0.029 eV (4%) on average, and most for Fe, whose moments differed too: by 0.12 eV (14%) in Ta, and by 0.23 eV in Nb, where our DFT code found no binding. In 58 tests of r²SCAN, PBEsol and RPBE on small cells, these settings gave forces within 0.5% of those at 600 eV with the default cores.", "binding_energy_eV": {"PBEsol": 0.38, "r²SCAN": 0.38, "RPBE": 0.34}, "agreement": "All find attraction. They span 0.04 eV, or 11% of their mean size.", "by_place": {"about": "PBEsol's binding at each unlike place that it relaxed, on the relaxations' mesh, plus the finer meshes' change of the best place's binding. So the other rows can be 0.1 eV off.", "columns": ["x from the core's middle (Å)", "y", "the clean site's volume (% over the crystal's)", "nearest atoms", "binding (eV)"], "rows": [[-2.2, -0.5, -2.1, "11 Ru at 2.42–2.86 Å", 0.38], [-3.5, -0.4, -2.5, "11 Ru at 2.42–2.74 Å", 0.37], [-2.3, -2.6, -5.0, "12 Ru at 2.51–2.67 Å", 0.25], [8.3, -10.9, -0.2, "12 Ru at 2.59–2.67 Å", 0.02, "between the dislocations"], [3.4, 1.8, 12.0, "11 Ru at 2.52–3.01 Å", -0.08]]}, "structures_in_PBEsol": {"about": "Of the main states. Atoms are given in Å from the guest, with z along the line, and at the core y normal to (0001). The crystal's nearest neighbours are 2.66 Å apart. A Löwdin charge depends on its basis, and suits only a comparison of the two places.", "clean_core": {"atoms_unlike_the_crystal's_by_common_neighbour_analysis_in_4.66_ang_of_line": {"fcc": 4, "other": 10}}, "at_the_core": {"ang_from_the_core's_middle": 2.3, "side": "the extra half-plane's (compressed)", "clean_site's_Voronoi_volume_percent_over_the_crystal's": -2.1, "nearest_atoms": "11 Ru at 2.42–2.86 Å", "ang_off_its_site": 0.05, "host_atoms_that_moved_over_0.3_bonds": 0, "Lowdin_charge_e": 0.33, "moment_added_to_the_cell_muB": 0.0, "atoms": ["Cr 0.00 0.00 0.00", "Ru 2.42 0.12 -0.06", "Ru -2.46 0.24 0.08", "Ru -0.09 -2.03 -1.47", "Ru 1.19 -2.06 0.83", "Ru -0.46 2.28 1.03", "Ru 1.20 0.10 2.26", "Ru -1.38 -1.99 0.86", "Ru -1.25 0.11 -2.25", "Ru 1.21 0.05 -2.36", "Ru -1.27 0.09 2.38", "Ru 1.15 2.33 -1.19", "Ru -2.00 2.40 -1.33", "Ru 2.34 2.36 1.16", "Ru 2.47 -2.06 -1.51", "Ru -2.67 -1.92 -1.43", "Ru -0.10 -2.04 3.17"]}, "in_the_perfect_crystal": {"nearest_atoms": "12 Ru at 2.60–2.68 Å", "ang_off_its_site": 0.0, "host_atoms_that_moved_over_0.3_bonds": 0, "Lowdin_charge_e": 0.34, "moment_added_to_the_cell_muB": 0.0, "atoms": ["Cr 0.00 0.00 0.00", "Ru 0.00 -2.10 1.53", "Ru 0.00 2.10 1.53", "Ru 1.33 -2.10 -0.77", "Ru -1.33 -2.10 -0.77", "Ru 1.33 2.10 -0.77", "Ru -1.33 2.10 -0.77", "Ru -2.67 0.00 0.00", "Ru -1.34 0.00 2.31", "Ru 2.67 0.00 0.00", "Ru 1.34 0.00 2.31", "Ru -1.33 0.00 -2.32", "Ru 1.33 0.00 -2.32", "Ru 2.69 -2.12 1.55", "Ru -2.69 -2.12 1.55", "Ru 2.69 2.12 1.55", "Ru -2.69 2.12 1.55", "Ru 0.00 -2.12 -3.11", "Ru 0.00 2.12 -3.11"]}}, "run_times": ["PBEsol relaxation of the host alone in the dipole's cell, with a search for lower electronic states, in our DFT code (744 atoms): 293 s on one H200.", "a search of a defect's sites and shapes, with the learned potential PET-OMat, 2 runs (256 to 744 atoms): 75 to 90 s each on 16 vCPUs (Intel Xeon).", "PBEsol relaxation of the defect in the dipole's cell, with a search for lower electronic states, in our DFT code, 5 runs (744 atoms): 179 to 323 s each on one H200.", "PBEsol single point of the host alone in the dipole's cell, on a finer mesh, in our DFT code (744 atoms): 91 s on one H200.", "PBEsol single point of the defect in the dipole's cell, on a finer mesh, in our DFT code, 2 runs (744 atoms): 96 to 100 s each on one H200.", "r²SCAN single point of the defect in the dipole's cell, with a search for lower electronic states, in our DFT code (744 atoms): 176 s on one H200.", "r²SCAN single point of the host alone in the dipole's cell, with a search for lower electronic states, in our DFT code (744 atoms): 313 s on one H200.", "RPBE single point of the defect in the dipole's cell, with a search for lower electronic states, in our DFT code (744 atoms): 168 s on one H200.", "RPBE single point of the host alone in the dipole's cell, with a search for lower electronic states, in our DFT code (744 atoms): 185 s on one H200.", "PBEsol relaxation of the host alone in the perfect supercell, with a search for lower electronic states, in our DFT code (256 atoms): 671 s on 16 vCPUs (AMD EPYC).", "PBEsol relaxation of the defect in the perfect supercell, with a search for lower electronic states, in our DFT code (256 atoms): 1,140 s on 16 vCPUs (AMD EPYC).", "PBEsol single point of the host alone in the perfect supercell, on a finer mesh, in our DFT code (256 atoms): 28 s on one H200.", "PBEsol single point of the defect in the perfect supercell, on a finer mesh, in our DFT code (256 atoms): 26 s on one H200.", "r²SCAN single point of the defect in the perfect supercell, with a search for lower electronic states, in our DFT code (256 atoms): 1,511 s on 16 vCPUs (Intel Xeon).", "r²SCAN single point of the host alone in the perfect supercell, with a search for lower electronic states, in our DFT code (256 atoms): 1,040 s on 16 vCPUs (AMD EPYC).", "RPBE single point of the defect in the perfect supercell, with a search for lower electronic states, in our DFT code (256 atoms): 741 s on 16 vCPUs (Intel Xeon).", "RPBE single point of the host alone in the perfect supercell, with a search for lower electronic states, in our DFT code (256 atoms): 582 s on 16 vCPUs (AMD EPYC)."]}